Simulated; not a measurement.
{"title": "Ordered monolayers of R–OH (R = octyl) on bare β-Ga₂O₃(010), rebuilt into ridges", "method": "Plane-wave PAW DFT in VASP 6.6.1, at 0 K with no vibrations. rev-vdW-DF2 relaxed the structures, and r²SCAN+rVV10, optB88-vdW and BEEF-vdW are single points on those. The three vdW-DFs use VASP's recommended PAW datasets at 500 eV, and r²SCAN+rVV10 harder ones at 600 eV. The single points have real-space projectors, a dipole correction and on a metal a finer mesh of k-points than the relaxations. Smearing is Gaussian, of 0.15 eV on a metal and otherwise 0.03, and energies are extrapolated to none. At each density, rigid molecules with extended chains were packed from random starts, the learned potential PET-MAD-S with D3 relaxed and varied the best of those, and DFT relaxed the lowest few. The free molecule is the lowest of up to four conformers, with its chain extended. A second search on the potential began from the lowest arrangements of the heads and their protons that it had found with ethyl tails.", "known_errors": "This kind of calculation missed our marks against measured monolayers, each of which was compared at its measured density, or else at the one with the lowest energy per molecule. For 33 layers the change of work function was off by 0.5 to 0.6 eV (69 to 87%, by the functional), mostly too negative, which is about as poor as guessing one value. Only 8 of those were measured from a clean face, and there rev-vdW-DF2 was off by 0.4 eV (56%). The tilts of 22 were off by 23° (109%), mostly too large. The thicknesses of 13 were off by 18%, and the densities of 18 by 19%, both mostly too small. The energies are unchecked. A second, harder search of 55 random layers found a packing over 0.1 eV lower for 3 of them, by up to 0.3 eV (16%). It moved their changes of work function, which depend strongly on the packing, by about 0.14 eV (12%) on average, and by up to 1.6 eV. Finer k-points moved 16 layers' energies by at most 0.02 eV (0.3% on average). The layer is a perfect crystal with at most three molecules in its cell, on a perfect face. So small a cell can space the heads unevenly, which overstates a layer's crowding. A real layer has disordered chains, domains and pinholes, and may rebuild the face, as thiolates do on Cu, Ag and Au by binding adatoms. The search started from the stated form of the head, with acidic protons free to move, so another form may be lower. No barrier to forming the layer, or to its falling apart, was calculated. The energies leave out the entropy that a gas loses on binding, and any solvent, so they don't by themselves say which density forms. ", "face": {"name": "bare β-Ga₂O₃(010), rebuilt into ridges", "made": "The slab was cut from the bulk crystal, with 6 planes, of which the lowest 2 are held. Its back is bare and relaxed. A wide search with a learned potential then found this form, in which a quarter of the top plane's Ga, each with two O, have moved on top of the rest, in rows, so that no Ga on that side has only three O. In rev-vdW-DF2, in our DFT code and a larger cell, it's 0.9 eV per nm² lower than the relaxed cut. It keeps the lattice constants of r²SCAN+rVV10, and was relaxed again in each layer's own cell.", "caveat": "A layer may bind the face as it was cut so much more strongly as to undo this form, which the search didn't try."}, "molecule": {"formula": "C₈H₁₈O", "smiles": "OCCCCCCCC", "R": "octyl"}, "equation": "R–OH → RO* + H*", "notation": "* marks what is on the face, and a negative energy is downhill from the clean face and the gas. The H* is on one of the face's anions. A tilt is from the face's normal, and the thickness runs from the clean face's highest atom to each molecule's highest, both other than H, and is averaged over the cell's molecules. The change of work function is that of the vacuum level over the face, against that under the slab. It leaves out band bending.", "layers": [{"molecules_per_nm²": 4.37, "area_per_molecule_Å²": 22.9, "molecules_in_the_cell": 3, "k_points": "2×3", "energy_of_the_equation_per_molecule_eV": {"rev-vdW-DF2": -2.02, "r²SCAN+rVV10": -2.24, "optB88-vdW": -2.37, "BEEF-vdW": -1.6}, "energy_per_area_in_rev-vdW-DF2_eV_per_nm²": -8.8, "change_of_work_function_eV": {"rev-vdW-DF2": -1.45, "r²SCAN+rVV10": -1.47, "optB88-vdW": -1.46, "BEEF-vdW": -1.42}, "tilt_of_each_tail_degrees": [44, 40, 41], "thickness_Å": 7.8, "gauche_bonds_within_the_cell's_tails": 0, "each_molecule's_bonds_to_the_face_Å": ["O–Ga 1.89, O–Ga 2.02", "O–Ga 1.86", "O–Ga 1.82"], "packings_relaxed_with_the_potential": 480, "DFT's_other_packings_above_it_eV_per_molecule": [0.07, 0.2], "notes_on_the_results": {"doubts": ["One of the face's O has moved by 3.3 Å under the layer, and the values include that change of the face."]}}, {"molecules_per_nm²": 2.91, "area_per_molecule_Å²": 34.4, "molecules_in_the_cell": 2, "k_points": "2×3", "energy_of_the_equation_per_molecule_eV": {"rev-vdW-DF2": -2.14, "r²SCAN+rVV10": -2.4, "optB88-vdW": -2.46, "BEEF-vdW": -1.85}, "energy_per_area_in_rev-vdW-DF2_eV_per_nm²": -6.2, "change_of_work_function_eV": {"rev-vdW-DF2": -1.01, "r²SCAN+rVV10": -0.99, "optB88-vdW": -1.01, "BEEF-vdW": -0.95}, "tilt_of_each_tail_degrees": [50, 57], "thickness_Å": 5.9, "gauche_bonds_within_the_cell's_tails": 0, "each_molecule's_bonds_to_the_face_Å": ["O–Ga 1.90, O–Ga 2.02", "O–Ga 1.82"], "packings_relaxed_with_the_potential": 480, "DFT's_other_packings_above_it_eV_per_molecule": [0.08, 0.14], "notes_on_the_results": {"doubts": ["One of the face's O has moved by 2.7 Å under the layer, and the values include that change of the face."]}}, {"molecules_per_nm²": 1.46, "area_per_molecule_Å²": 68.7, "molecules_in_the_cell": 1, "k_points": "2×3", "energy_of_the_equation_per_molecule_eV": {"rev-vdW-DF2": -2.57, "r²SCAN+rVV10": -2.99, "optB88-vdW": -2.91, "BEEF-vdW": -2.03}, "energy_per_area_in_rev-vdW-DF2_eV_per_nm²": -3.7, "change_of_work_function_eV": {"rev-vdW-DF2": -1.28, "r²SCAN+rVV10": -1.32, "optB88-vdW": -1.28, "BEEF-vdW": -1.27}, "tilt_of_each_tail_degrees": [68], "thickness_Å": 3.1, "gauche_bonds_within_the_cell's_tails": 0, "each_molecule's_bonds_to_the_face_Å": ["O–Ga 1.94, O–Ga 2.00"], "packings_relaxed_with_the_potential": 240, "DFT's_other_packings_above_it_eV_per_molecule": [0.01, 0.47], "notes_on_the_results": {"doubts": ["One of the face's Ga has moved by 1.2 Å under the layer, and the values include that change of the face."]}}], "between_the_densities": {"molecules_per_nm²_with_the_lowest_energy_per_molecule": {"rev-vdW-DF2": 1.46, "r²SCAN+rVV10": 1.46, "optB88-vdW": 1.46, "BEEF-vdW": 1.46}, "one_density_is_within_0.05_eV_of_the_lowest_in_every_method": true, "energy_of_each_added_molecule_eV": {"from 1.46 to 2.91 per nm²": {"rev-vdW-DF2": -1.7, "r²SCAN+rVV10": -1.8, "optB88-vdW": -2.0, "BEEF-vdW": -1.7}, "from 2.91 to 4.37 per nm²": {"rev-vdW-DF2": -1.8, "r²SCAN+rVV10": -1.9, "optB88-vdW": -2.2, "BEEF-vdW": -1.1}}, "note": "An added molecule's energy is a small difference between two layers, which magnifies their errors several times."}, "structure_of_one_layer": {"molecules_per_nm²": 4.37, "cell_Å": [[2.884, 11.854, 0.0], [-5.797, 0.0, 0.0], [0.0, 0.0, 42.0]], "atoms_Å": ["Ga -2.88 7.38 1.37 held", "Ga -0.05 4.48 1.37 held", "Ga 1.46 10.06 1.40 held", "Ga -4.38 1.80 1.40 held", "O -1.26 7.88 1.00 held", "O -1.66 3.98 1.00 held", "O 1.37 8.22 1.04 held", "O -4.30 3.64 1.04 held", "O -4.34 0.07 1.01 held", "O 1.42 11.79 1.01 held", "Ga -1.46 0.98 2.49 held", "Ga -1.47 10.88 2.49 held", "Ga -2.79 4.06 2.47 held", "Ga -0.13 7.80 2.47 held", "O 0.07 2.01 2.72 held", "O -2.99 9.85 2.72 held", "O -2.98 2.07 2.68 held", "O 0.05 9.79 2.68 held", "O 0.10 5.85 2.57 held", "O -3.03 6.01 2.57 held", "Ga -2.93 6.91 4.21", "Ga -0.04 4.90 4.23", "Ga 1.55 9.97 4.20", "Ga -4.48 1.92 4.27", "O -1.31 7.78 4.10", "O -1.69 4.11 4.16", "O 1.30 7.96 4.14", "O -4.25 3.90 4.17", "O -1.43 11.84 4.14", "O -1.49 0.03 4.14", "Ga -1.50 1.05 5.70", "Ga -1.44 10.87 5.71", "Ga -2.87 4.05 5.77", "Ga -0.12 7.82 5.60", "O 0.10 1.96 5.74", "O -3.06 2.08 5.74", "O 0.12 9.80 5.65", "O 0.03 5.92 5.78", "O -2.94 5.98 5.80", "Ga -2.84 7.04 7.31", "Ga 0.05 4.96 7.38", "Ga 1.53 10.04 7.07", "Ga -4.53 1.94 7.34", "O -1.29 8.02 7.20", "O -1.56 4.03 7.29", "O -1.53 11.78 7.31", "Ga -1.78 2.86 8.74", "Ga -3.23 -0.28 8.77", "Ga -1.39 6.01 10.22", "Ga -0.00 8.11 8.61", "O -4.27 3.87 7.26", "O 0.06 6.09 8.91", "O -2.91 6.24 9.01", "O 1.38 8.00 7.20", "O -3.00 9.85 5.69", "O -1.58 0.04 7.25", "O -3.20 1.70 8.82", "O -0.25 1.76 8.60", "O 0.66 9.91 8.71", "O -0.85 8.01 10.25", "O -1.33 3.99 10.19", "C -0.53 3.39 11.26", "C -1.31 2.34 12.03", "C -2.42 2.88 12.92", "C -3.05 1.79 13.78", "C -4.09 2.30 14.78", "C -4.61 1.21 15.72", "C -5.70 1.70 16.66", "C -6.18 0.63 17.65", "H 0.38 2.96 10.80", "H -0.24 4.21 11.93", "H -0.58 1.79 12.65", "H -1.72 1.59 11.32", "H -3.20 3.38 12.30", "H -2.01 3.68 13.57", "H -3.50 1.02 13.13", "H -2.24 1.27 14.34", "H -3.64 3.11 15.38", "H -4.94 2.75 14.23", "H -4.99 0.36 15.12", "H -3.76 0.80 16.31", "H -5.33 2.57 17.22", "H -6.56 2.06 16.06", "H -6.56 -0.26 17.13", "H -5.35 0.30 18.30", "H -6.98 1.01 18.30", "O -4.06 -0.94 10.30", "C -5.41 -0.63 10.68", "C -5.63 -1.05 12.13", "C -7.08 -1.36 12.50", "C -7.23 -1.68 13.99", "C -8.64 -2.05 14.43", "C -8.75 -2.35 15.93", "C -10.15 -2.75 16.37", "C -10.26 -3.02 17.87", "H -5.62 0.44 10.55", "H -6.12 -1.19 10.03", "H -5.22 -0.27 12.81", "H -5.02 -1.95 12.33", "H -7.44 -2.21 11.89", "H -7.74 -0.51 12.23", "H -6.54 -2.50 14.25", "H -6.89 -0.80 14.58", "H -9.33 -1.22 14.18", "H -8.99 -2.93 13.86", "H -8.02 -3.14 16.20", "H -8.43 -1.45 16.50", "H -10.86 -1.96 16.08", "H -10.46 -3.66 15.81", "H -9.57 -3.82 18.19", "H -10.02 -2.11 18.45", "H -11.28 -3.33 18.15", "O -2.07 5.98 11.91", "C -2.88 7.11 12.28", "C -4.24 6.66 12.80", "C -4.24 6.20 14.26", "C -5.63 5.82 14.77", "C -5.68 5.54 16.27", "C -7.07 5.14 16.77", "C -7.13 4.83 18.26", "C -8.50 4.34 18.72", "H -2.35 7.69 13.06", "H -3.03 7.80 11.43", "H -4.60 5.85 12.14", "H -4.96 7.49 12.68", "H -3.84 7.02 14.89", "H -3.54 5.35 14.39", "H -6.35 6.62 14.51", "H -5.99 4.93 14.22", "H -4.96 4.75 16.52", "H -5.34 6.44 16.82", "H -7.80 5.94 16.53", "H -7.41 4.25 16.20", "H -6.37 4.06 18.50", "H -6.84 5.73 18.83", "H -9.28 5.11 18.52", "H -8.80 3.43 18.17", "H -8.52 4.11 19.79", "H -0.65 0.91 8.22", "H -1.10 8.92 10.56", "H -3.83 5.98 9.27"]}, "run_times": ["rev-vdW-DF2 relaxation of a molecule in VASP, with the learned potential PET-MAD-S choosing the steps, 2 runs (27 atoms): 233 to 370 s each on 32 vCPUs (AMD EPYC).", "single points of a molecule in VASP, in rev-vdW-DF2, optB88-vdW, BEEF-vdW (27 atoms): 374 s on 32 vCPUs (AMD EPYC).", "single points of a molecule in VASP, in r²SCAN+rVV10 (27 atoms): 314 s on 32 vCPUs (Intel Xeon).", "search over packings with the learned potential PET-MAD-S and D3, 37 runs (78 to 141 atoms): 425 to 2,118 s each on 32 vCPUs (AMD EPYC, Intel Xeon).", "rev-vdW-DF2 relaxation in VASP, with the learned potential PET-MAD-S choosing the steps, 13 runs (60 to 141 atoms): 400 to 2,885 s each on 32 vCPUs (AMD EPYC, Intel Xeon).", "single points in VASP, in rev-vdW-DF2, optB88-vdW, BEEF-vdW, 4 runs (60 to 141 atoms): 980 to 1,586 s each on 32 vCPUs (AMD EPYC, Intel Xeon).", "single points in VASP, in r²SCAN+rVV10, 4 runs (60 to 141 atoms): 1,988 to 5,650 s each on 32 vCPUs (AMD EPYC).", "single points in VASP, in rev-vdW-DF2, with spin, 3 runs (87 to 141 atoms): 618 to 1,112 s each on 32 vCPUs (AMD EPYC, Intel Xeon).", "search over packings with the learned potential PET-MAD-S and D3, 19 runs (69 to 87 atoms): 197 to 521 s each on 16 vCPUs (AMD EPYC, Intel Xeon)."]}